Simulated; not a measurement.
{"material": "Fddd RuAl₂(101) on P2₁ AsS₂(100)", "family": "junctions of semiconductors and insulators", "design": {"substrate": "AsS2", "film": "RuAl2", "fit": 1}, "method": "One abrupt interface between two stoichiometric slabs in vacuum, at 0 K, with the film strained to the substrate. Indices are on the axes of each space group's standard setting. Each crystal was relaxed beforehand in r²SCAN+rVV10 in VASP. The learned potential PET-MAD ranked its faces and endings, and with D3 chose the arrangement, and but for magnetic metals and some other magnets set the film's thinning and inner displacements and each slab's far face, which DFT holds as they are. r²SCAN+rVV10 in our DFT code (PAW, 480 eV, dipole correction) relaxed up to 6 Å on each side of the interface, and the same atoms of each slab alone, for up to three pairs of endings. The values are those of the pair with the highest work of separation less the cost of its two cuts, which is the potential's less what the bare slabs gain in DFT. Band edges are those of the unstrained bulk crystals in HSE06, plus any spin–orbit shift from r²SCAN in VASP, lined up by the atoms' potentials in each slab's middle, and followed to the interface along any field there.", "check_against_measurements": {"summary": "The valence offsets were compared with published measurements on 103 pairs, whatever face was measured, and the conduction offsets on 40, many of them derived from measured gaps. They were 0.91 and 0.93 eV off (root mean square). Half of the valence offsets were within 0.38 eV, but 19 missed by over 1 eV, and the worst by 3.9 eV. Sorted afterwards, those with a face that is said to be made neutral by a partly filled plane, or with a warning of a field, did no better than predicting no change, and those with a gap of over 6 eV were about 1.2 eV off. The work and the dipole are unchecked. About a fifth of the library was added after this comparison: most of its magnets, ordered alloys and semimetals, every crystal of over 24 atoms, and those with Pr, Nd or a noble gas.", "properties": {"valence offset": {"bar": "missed, with a mean error in a change of 0.92 eV, against a bar of 0.35 and 1.76 for predicting no change", "least_change_taken_as_resolved": "0.95 eV"}, "conduction offset": {"bar": "missed, with a mean error in a change of 0.70 eV, against a bar of 0.35 and 1.42 for predicting no change", "least_change_taken_as_resolved": "0.95 eV"}}}, "warnings": ["Nothing tests how far the two crystals would react in time, or whether this interface could be grown. Other faces, endings or oxygen contents can give very different values."], "caution": "Some of these results are doubtful; see the notes after them.", "substrate": {"formula": "AsS2", "space_group": "P2_1", "lattice_lengths_A": [7.142, 9.996, 7.942], "face": "(100)", "cells_in_the_ending": 1, "outer_planes_before_relaxing": "As, S₂ at 1.5 Å, S₂ at 1.9 Å, AsS₂ at 2.3 Å", "on_the_relaxed_bare_face": "each element's outermost atom lies at a depth of 0.0 Å for As and 0.8 Å for S", "hse06_gap_eV": 2.05, "r2scan_rvv10_gap_without_spin_orbit_coupling_eV": 1.44, "spin_orbit_coupling_included": true, "bare_ionisation_energy_eV": 5.92, "bare_electron_affinity_eV": 3.87}, "film": {"formula": "RuAl2", "space_group": "Fddd", "lattice_lengths_A": [4.699, 7.963, 8.772], "face": "(101)", "cells_in_the_ending": 1, "outer_planes_before_relaxing": "Ru₂Al₄, Ru₂Al₄ at 2.1 Å", "on_the_relaxed_bare_face": "each element's outermost atom lies at a depth of 0.0 Å for Al and 0.3 Å for Ru", "note": "The lattice lengths are the unstrained crystal's, and the bare levels the strained film's.", "hse06_gap_eV": 0.59, "r2scan_rvv10_gap_without_spin_orbit_coupling_eV": 0.18, "spin_orbit_coupling_included": true, "bare_ionisation_energy_eV": 4.59, "bare_electron_affinity_eV": 3.99}, "fit": "2 cells of RuAl₂(101) on 1 of AsS₂(100), with [010] along [001], in 79.4 Å² and 228 atoms; the film is strained by +0.4% and −0.3% in the plane and +0.1% along its normal", "values": {"valence_offset_eV": 1.12, "conduction_offset_eV": -0.34, "work_of_separation_J_per_m2": 1.63, "shortest_distance_across_A": 2.29, "interface_dipole_eV": -0.21, "alignment": "straddling (type I), with the lower conduction edge in RuAl₂ and the higher valence edge in RuAl₂"}, "standard_errors": {}, "definitions": {"valence_offset_eV": "The film's valence edge less the substrate's.", "conduction_offset_eV": "The film's conduction edge less the substrate's.", "work_of_separation_J_per_m2": "The energy to part the interface into two relaxed slabs, with the film still strained.", "shortest_distance_across_A": "The shortest distance between an atom of the substrate and one of the film.", "interface_dipole_eV": "How far joining raises the film's levels against the substrate's, from where a common vacuum level puts them."}, "search": ["the learned potential PET-MAD, with D3's dispersion, relaxed 32 placings, and has a work of separation of 1.80 J/m² for this one", "AsS₂ ends, before relaxing and in one cell of its face, in As, S₂ at 1.5 Å, S₂ at 1.9 Å, AsS₂ at 2.3 Å", "RuAl₂ ends, before relaxing and in one cell of its face, in Ru₂Al₄, Ru₂Al₄ at 2.1 Å"], "other_endings": [], "bonding": "shortest distance across 2.29 Å (Al–S, the film's atom first); contacts within 1.17 times their covalent radii and 0.7 Å of both atoms' shortest: Al–S 8.8 per nm² at 2.29–2.63 Å, Ru–S 5.0 per nm² at 2.37–2.45 Å, Al–As 3.8 per nm² at 2.47–2.56 Å, Ru–As 2.5 per nm² at 2.48–2.54 Å", "structure": {"cell_A": [[7.942, 0.0, 0.0], [0.0, 9.996, 0.0], [0.0, 0.0, 64.0]], "symbols": "As S S S S S As S As S S As As S S As S As S S S S S As As S S S S S As S As S S As As S S As S As S S S S S As As S S S S S As S As S S As As S S As S As S S S S S As As S S S S S As S As S S As As S S As S As S S S S S As Ru Ru Al Al Al Al Ru Ru Al Al Al Al Ru Ru Al Al Al Al Ru Ru Al Al Al Al Ru Ru Al Al Al Al Ru Ru Al Al Al Al Ru Ru Al Al Al Al Ru Ru Al Al Al Al Ru Ru Al Al Al Al Ru Ru Al Al Al Al Ru Ru Al Al Al Al Ru Ru Al Al Al Al Ru Ru Al Al Al Al Ru Ru Al Al Al Al Ru Ru Al Al Al Al Ru Ru Al Al Al Al Ru Ru Al Al Al Al Ru Ru Al Al Al Al Ru Ru Al Al Al Al Ru Ru Al Al Al Al Ru Ru Al Al Al Al Ru Ru Al Al Al Al", "substrate_atoms": 96, "positions_from_the_learned_potential_A": [[3.02, 2.95, 6.91], [4.97, 2.15, 7.88], [1.28, 2.42, 8.33], [3.28, 5.03, 7.72], [6.81, 5.02, 8.06], [4.74, 0.19, 8.38], [6.96, 7.23, 8.56], [1.32, 0.41, 8.68], [4.92, 4.83, 9.36], [5.08, 7.08, 9.82], [0.79, 7.19, 10.01], [3.14, 0.03, 10.08], [0.93, 5.04, 10.62], [3.22, 2.14, 10.83], [6.78, 2.11, 10.84], [7.02, 9.88, 11.18], [2.78, 5.27, 11.98], [4.99, 2.12, 12.32], [7.2, 4.97, 12.25], [5.2, 9.89, 12.6], [0.87, 9.88, 12.61], [2.76, 7.08, 12.92], [7.15, 6.78, 13.15], [0.97, 2.05, 13.19], [1.08, 7.04, 14.52], [2.84, 1.79, 14.56], [7.23, 2.08, 14.8], [1.18, 4.88, 15.11], [4.8, 4.89, 15.11], [2.79, 9.94, 15.43], [5.02, 7.11, 15.46], [7.18, 0.23, 15.65], [2.98, 4.86, 16.55], [3.21, 7.08, 16.93], [6.79, 7.11, 16.95], [1.08, 9.95, 17.04], [6.91, 4.95, 17.53], [1.2, 2.11, 17.63], [4.78, 2.08, 17.64], [5.02, 9.86, 18.03], [0.81, 5.23, 18.92], [2.98, 2.12, 19.12], [5.21, 4.94, 19.14], [3.2, 9.89, 19.46], [6.82, 9.88, 19.46], [0.76, 7.08, 19.77], [5.16, 6.78, 20.01], [6.92, 2.05, 20.05], [7.02, 7.04, 21.38], [0.84, 1.79, 21.42], [5.23, 2.08, 21.66], [7.12, 4.88, 21.96], [2.8, 4.89, 21.97], [0.79, 9.94, 22.28], [3.02, 7.11, 22.31], [5.18, 0.23, 22.51], [0.98, 4.86, 23.4], [1.22, 7.08, 23.79], [4.79, 7.11, 23.8], [7.03, 9.95, 23.9], [4.91, 4.95, 24.39], [7.15, 2.11, 24.48], [2.78, 2.08, 24.5], [3.02, 9.86, 24.88], [6.76, 5.23, 25.78], [0.98, 2.12, 25.97], [3.21, 4.94, 26.0], [1.2, 9.89, 26.32], [4.82, 9.88, 26.32], [6.71, 7.08, 26.63], [3.16, 6.78, 26.87], [4.92, 2.05, 26.91], [5.02, 7.04, 28.24], [6.78, 1.79, 28.28], [3.23, 2.08, 28.51], [5.16, 4.88, 28.83], [0.74, 4.9, 28.84], [6.76, 9.97, 29.2], [0.99, 7.12, 29.18], [3.15, 0.18, 29.26], [6.96, 4.87, 30.38], [7.21, 7.07, 30.72], [2.7, 7.18, 30.68], [4.99, 9.88, 30.65], [3.43, 5.03, 30.91], [5.02, 1.95, 31.47], [1.45, 2.7, 31.67], [2.89, 1.4, 32.39], [4.8, 5.49, 32.47], [6.9, 3.68, 34.37], [0.75, 5.12, 33.7], [7.42, 0.55, 34.55], [3.67, 2.75, 34.44], [5.0, 8.55, 34.37], [7.89, 6.98, 34.15], [2.67, 8.37, 34.19], [7.9, 6.04, 56.75], [5.97, 8.54, 56.75], [5.34, 6.06, 57.08], [0.58, 8.56, 57.09], [2.43, 5.95, 56.96], [3.49, 8.45, 56.95], [3.94, 7.12, 54.81], [1.99, 9.62, 54.81], [1.3, 7.16, 54.91], [4.62, 9.66, 54.91], [6.55, 7.08, 54.84], [7.32, 9.57, 54.84], [7.93, 8.23, 52.76], [5.94, 5.73, 52.76], [5.3, 8.24, 52.8], [0.63, 5.74, 52.8], [2.6, 8.19, 52.8], [3.33, 5.69, 52.8], [3.96, 9.34, 50.72], [1.97, 6.84, 50.72], [1.35, 9.34, 50.72], [4.58, 6.84, 50.72], [6.57, 9.34, 50.72], [7.3, 6.84, 50.72], [7.93, 5.45, 48.65], [5.94, 7.95, 48.65], [5.32, 5.46, 48.65], [0.61, 7.95, 48.65], [2.6, 5.45, 48.65], [3.33, 7.95, 48.65], [3.96, 6.57, 46.57], [1.97, 9.07, 46.57], [1.35, 6.57, 46.58], [4.58, 9.07, 46.58], [6.57, 6.57, 46.57], [7.3, 9.07, 46.57], [7.93, 7.68, 44.5], [5.94, 5.18, 44.5], [5.32, 7.69, 44.51], [0.61, 5.18, 44.51], [2.6, 7.68, 44.5], [3.33, 5.18, 44.5], [3.96, 8.8, 42.43], [1.97, 6.3, 42.43], [1.35, 8.8, 42.43], [4.58, 6.3, 42.43], [6.57, 8.8, 42.43], [7.3, 6.3, 42.43], [0.0, 4.91, 40.41], [5.93, 7.42, 40.4], [5.32, 4.91, 40.34], [0.61, 7.42, 40.35], [2.62, 4.92, 40.35], [3.33, 7.43, 40.35], [3.96, 6.03, 38.27], [2.0, 8.51, 38.33], [1.33, 5.98, 38.32], [4.64, 8.45, 38.22], [6.59, 6.14, 38.36], [7.31, 8.66, 38.31], [0.01, 7.13, 36.48], [6.0, 9.71, 36.29], [5.49, 6.97, 35.96], [0.78, 9.5, 36.04], [2.46, 7.06, 36.25], [3.48, 9.64, 36.24], [7.9, 1.04, 56.75], [5.97, 3.54, 56.75], [5.34, 1.06, 57.08], [0.58, 3.56, 57.09], [2.43, 0.95, 56.96], [3.49, 3.45, 56.95], [3.94, 2.12, 54.81], [1.99, 4.62, 54.81], [1.3, 2.17, 54.91], [4.62, 4.66, 54.91], [6.55, 2.08, 54.84], [7.32, 4.58, 54.84], [7.93, 3.23, 52.76], [5.94, 0.73, 52.76], [5.3, 3.24, 52.8], [0.63, 0.74, 52.8], [2.6, 3.19, 52.8], [3.33, 0.69, 52.8], [3.96, 4.34, 50.72], [1.97, 1.84, 50.72], [1.35, 4.34, 50.72], [4.58, 1.84, 50.72], [6.57, 4.34, 50.72], [7.3, 1.84, 50.72], [7.93, 0.46, 48.65], [5.94, 2.95, 48.65], [5.32, 0.46, 48.65], [0.61, 2.95, 48.65], [2.6, 0.45, 48.65], [3.33, 2.96, 48.65], [3.96, 1.57, 46.57], [1.97, 4.07, 46.57], [1.35, 1.57, 46.58], [4.58, 4.07, 46.58], [6.57, 1.57, 46.57], [7.3, 4.07, 46.57], [7.93, 2.68, 44.5], [5.94, 0.19, 44.5], [5.32, 2.69, 44.51], [0.61, 0.19, 44.51], [2.6, 2.68, 44.5], [3.33, 0.19, 44.5], [3.96, 3.8, 42.43], [1.97, 1.3, 42.43], [1.35, 3.8, 42.43], [4.58, 1.3, 42.43], [6.57, 3.8, 42.43], [7.3, 1.3, 42.43], [7.93, 9.92, 40.4], [5.94, 2.42, 40.4], [5.3, 9.9, 40.33], [0.63, 2.41, 40.35], [2.6, 9.93, 40.36], [3.33, 2.42, 40.34], [3.93, 1.02, 38.27], [1.98, 3.52, 38.25], [1.3, 0.97, 38.24], [4.6, 3.48, 38.25], [6.54, 1.14, 38.32], [7.32, 3.62, 38.35], [7.83, 2.12, 36.29], [6.04, 4.6, 36.45], [5.22, 2.09, 36.08], [0.72, 4.65, 36.08], [2.32, 2.16, 36.17], [3.62, 4.66, 36.08]], "relaxed_positions_A": [[3.02, 2.95, 6.91], [4.97, 2.15, 7.88], [1.28, 2.42, 8.33], [3.28, 5.03, 7.72], [6.81, 5.02, 8.06], [4.74, 0.19, 8.38], [6.96, 7.23, 8.56], [1.32, 0.41, 8.68], [4.92, 4.83, 9.36], [5.08, 7.08, 9.82], [0.79, 7.19, 10.01], [3.14, 0.03, 10.08], [0.93, 5.04, 10.62], [3.22, 2.14, 10.83], [6.78, 2.11, 10.84], [7.02, 9.88, 11.18], [2.78, 5.27, 11.98], [4.99, 2.12, 12.32], [7.2, 4.97, 12.25], [5.2, 9.89, 12.6], [0.87, 9.88, 12.61], [2.76, 7.08, 12.92], [7.15, 6.78, 13.15], [0.97, 2.05, 13.19], [1.08, 7.04, 14.52], [2.84, 1.79, 14.56], [7.23, 2.08, 14.8], [1.18, 4.88, 15.11], [4.8, 4.89, 15.11], [2.79, 9.94, 15.43], [5.02, 7.11, 15.46], [7.18, 0.23, 15.65], [2.98, 4.86, 16.55], [3.21, 7.08, 16.93], [6.79, 7.11, 16.95], [1.08, 9.95, 17.04], [6.91, 4.95, 17.53], [1.2, 2.11, 17.63], [4.78, 2.08, 17.64], [5.02, 9.86, 18.03], [0.81, 5.23, 18.92], [2.98, 2.12, 19.12], [5.21, 4.94, 19.14], [3.2, 9.89, 19.46], [6.82, 9.88, 19.46], [0.76, 7.08, 19.77], [5.16, 6.78, 20.01], [6.92, 2.05, 20.05], [7.02, 7.04, 21.38], [0.84, 1.79, 21.42], [5.23, 2.08, 21.66], [7.12, 4.88, 21.96], [2.8, 4.89, 21.97], [0.79, 9.94, 22.28], [3.02, 7.11, 22.31], [5.18, 0.23, 22.51], [0.98, 4.86, 23.4], [1.22, 7.08, 23.79], [4.79, 7.11, 23.8], [7.03, 9.95, 23.9], [4.91, 4.95, 24.39], [7.15, 2.11, 24.48], [2.78, 2.08, 24.5], [3.02, 9.86, 24.88], [6.76, 5.23, 25.78], [0.98, 2.12, 25.97], [3.21, 4.94, 26.0], [1.2, 9.89, 26.32], [4.82, 9.88, 26.32], [6.71, 7.08, 26.63], [3.16, 6.78, 26.87], [4.92, 2.05, 26.91], [5.02, 7.04, 28.24], [6.78, 1.79, 28.28], [3.23, 2.08, 28.51], [5.12, 4.87, 28.84], [0.81, 4.92, 28.79], [6.76, 9.99, 29.26], [1.01, 7.15, 29.09], [3.16, 0.18, 29.27], [7.01, 4.88, 30.31], [7.22, 7.08, 30.65], [2.74, 7.25, 30.61], [4.99, 9.96, 30.71], [3.48, 5.12, 30.96], [4.97, 2.07, 31.45], [1.29, 2.59, 31.66], [2.84, 1.44, 32.37], [4.92, 5.6, 32.44], [7.17, 3.56, 34.36], [1.07, 5.14, 33.78], [7.38, 0.6, 34.49], [3.76, 2.95, 34.52], [5.03, 8.55, 34.37], [8.11, 6.97, 34.02], [2.68, 8.42, 34.11], [7.89, 6.04, 56.74], [5.96, 8.54, 56.74], [5.33, 6.06, 57.07], [0.58, 8.56, 57.07], [2.42, 5.95, 56.95], [3.48, 8.45, 56.94], [3.93, 7.12, 54.8], [1.99, 9.62, 54.8], [1.3, 7.16, 54.89], [4.62, 9.66, 54.89], [6.54, 7.08, 54.83], [7.32, 9.57, 54.83], [7.92, 8.23, 52.74], [5.94, 5.73, 52.74], [5.3, 8.24, 52.79], [0.62, 5.74, 52.79], [2.6, 8.19, 52.79], [3.32, 5.69, 52.78], [3.96, 9.34, 50.7], [1.97, 6.84, 50.7], [1.35, 9.34, 50.71], [4.58, 6.84, 50.71], [6.57, 9.34, 50.7], [7.3, 6.84, 50.7], [7.93, 5.45, 48.63], [5.94, 7.95, 48.63], [5.32, 5.46, 48.64], [0.61, 7.95, 48.64], [2.6, 5.45, 48.63], [3.32, 7.95, 48.63], [3.96, 6.57, 46.56], [1.97, 9.07, 46.56], [1.35, 6.57, 46.56], [4.58, 9.07, 46.56], [6.57, 6.57, 46.56], [7.3, 9.07, 46.56], [7.93, 7.68, 44.49], [5.94, 5.18, 44.49], [5.32, 7.69, 44.49], [0.61, 5.18, 44.49], [2.6, 7.68, 44.49], [3.32, 5.18, 44.49], [3.96, 8.8, 42.41], [1.97, 6.3, 42.41], [1.35, 8.8, 42.42], [4.58, 6.3, 42.42], [6.57, 8.8, 42.41], [7.3, 6.3, 42.41], [-0.01, 4.91, 40.36], [5.93, 7.4, 40.37], [5.31, 4.91, 40.33], [0.62, 7.41, 40.35], [2.6, 4.91, 40.33], [3.34, 7.42, 40.33], [3.96, 6.02, 38.2], [2.01, 8.5, 38.31], [1.32, 6.01, 38.28], [4.66, 8.46, 38.22], [6.58, 6.1, 38.29], [7.34, 8.6, 38.28], [-0.01, 7.1, 36.41], [6.03, 9.69, 36.29], [5.46, 6.99, 36.0], [0.73, 9.48, 36.02], [2.44, 7.15, 36.22], [3.5, 9.62, 36.22], [7.89, 1.04, 56.74], [5.96, 3.54, 56.74], [5.33, 1.06, 57.07], [0.58, 3.56, 57.07], [2.42, 0.95, 56.95], [3.48, 3.45, 56.94], [3.93, 2.12, 54.8], [1.99, 4.62, 54.8], [1.3, 2.17, 54.89], [4.62, 4.66, 54.89], [6.54, 2.08, 54.83], [7.32, 4.58, 54.83], [7.92, 3.23, 52.74], [5.94, 0.73, 52.74], [5.3, 3.24, 52.79], [0.62, 0.74, 52.79], [2.6, 3.19, 52.79], [3.32, 0.69, 52.78], [3.96, 4.34, 50.7], [1.97, 1.84, 50.7], [1.35, 4.34, 50.71], [4.58, 1.84, 50.71], [6.57, 4.34, 50.7], [7.3, 1.84, 50.7], [7.93, 0.46, 48.63], [5.94, 2.96, 48.63], [5.32, 0.46, 48.64], [0.61, 2.96, 48.64], [2.6, 0.46, 48.63], [3.32, 2.96, 48.63], [3.96, 1.57, 46.56], [1.97, 4.07, 46.56], [1.35, 1.57, 46.56], [4.58, 4.07, 46.56], [6.57, 1.57, 46.56], [7.3, 4.07, 46.56], [7.93, 2.69, 44.49], [5.94, 0.19, 44.49], [5.32, 2.69, 44.49], [0.61, 0.19, 44.49], [2.6, 2.68, 44.49], [3.32, 0.19, 44.49], [3.96, 3.8, 42.41], [1.97, 1.3, 42.41], [1.35, 3.8, 42.42], [4.58, 1.3, 42.42], [6.57, 3.8, 42.41], [7.3, 1.3, 42.41], [7.93, 9.91, 40.36], [5.93, 2.41, 40.35], [5.29, 9.88, 40.34], [0.63, 2.4, 40.34], [2.6, 9.92, 40.35], [3.33, 2.41, 40.34], [3.93, 1.01, 38.25], [1.98, 3.52, 38.23], [1.31, 0.94, 38.24], [4.62, 3.46, 38.25], [6.55, 1.07, 38.33], [7.31, 3.57, 38.31], [7.89, 2.06, 36.28], [6.02, 4.51, 36.35], [5.23, 2.02, 36.1], [0.68, 4.65, 36.14], [2.39, 2.13, 36.18], [3.49, 4.62, 36.2]], "largest_force_eV_per_A": 0.022}, "notes_on_the_results": {"warnings": ["The slab of RuAl₂ carries a field, by which its levels are put 0.17 eV lower at the interface than in its middle. The values are less sure for that.", "Alone, the slab of RuAl₂ has states deep in its gap, as a face that isn't fully reconstructed does. Its bare levels, the dipole and the work may therefore be far from a real surface's, and so may the line-up where the crystals hardly bond.", "The joined cell has next to no gap in r²SCAN, so the offsets depend on how the states there are filled.", "The joined cell has rearranged, moving an atom of S in AsS₂ by 3.5 Å, and another search could end elsewhere.", "The crystals have begun to react or mix, and the values include that. These atoms have lost at least half of their shortest bonds to their own crystal, and are bonded to the other: 1 As of AsS₂ (from S to Ru), 1 S of AsS₂ (from As to Al), 1 S of AsS₂ (from S to Al) and 1 S of AsS₂ (from As to Ru)."]}, "run_times": ["structure search with the learned potential PET-MAD and D3 (228 atoms): 1,016 s on 16 vCPUs (AMD EPYC).", "r²SCAN+rVV10 potentials and edges of a bulk crystal in our DFT code, 2 runs (6 to 24 atoms): 6 to 21 s each on 16 vCPUs (AMD EPYC, Intel Xeon).", "HSE06 band edges of a bulk crystal in our DFT code, 2 runs (6 to 24 atoms): 12 to 20 s each on 16 vCPUs (AMD EPYC, Intel Xeon).", "r²SCAN+rVV10 relaxation of a slab in our DFT code, 3 runs (96 to 228 atoms): 89 to 1,532 s each on 16 vCPUs (AMD EPYC, Intel Xeon).", "r²SCAN+rVV10 single point of a slab in our DFT code, 3 runs (96 to 228 atoms): 64 to 447 s each on 16 vCPUs (AMD EPYC, Intel Xeon)."]}